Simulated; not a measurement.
{"film": "amorphous In–Ga–Zn oxide (In:Ga:Zn = 10:1:1)", "defect": "one H in an oxygen vacancy", "series": "Single H atoms in oxygen vacancies in amorphous In–Ga–Zn oxide (In:Ga:Zn = 10:1:1), from site to site", "method": "Plane-wave PAW DFT in our DFT code, at the one k-point (¼, ¼, ¼) and at the film's own fixed lattice. r²SCAN found the structures, with the middle of a smooth cutoff at 330 eV in the searches and then at 540 eV. HSE06, DD-PBE0 and HISS are single points at those structures, at 510 eV. DD-PBE0 has 1/ε∞ = 0.25 of exact exchange, by the film's calculated ε∞, and HISS is a double range-separated hybrid. An even number of electrons was relaxed without spin, and then tested for a lower magnetic state in r²SCAN, but in the hybrids only at saddles with a narrow gap. \"HSE06, relaxed\" is no single point, but has each structure converged again in HSE06. At each charge DFT relaxed starting structures about the site, and for a full shell that stayed there a learned potential proposed more. The lowest form at the site was taken, which needn't be the lowest in the cell. Where hops were searched, it then settled, step by step, into any lower minimum that it reaches with its electrons kept, either over less than 0.2 eV or, if that minimum is no hop away, by a way no higher than its lowest hop. Values are for the settled form unless they say otherwise. Only forms with the H on metal were searched, and a hydroxyl beside trapped electrons may lie lower. Further electrons count as the defect's if a metal within 4.2 Å of the H has a good share of them, so their trap may be a new bond beside it. Some starts at −1 moved metals or an O by 1 to 3 Å to make room for one, and how fast such a form arises is unknown. The learned potential followed up only the first round of those starts, and only where that gave a new or lower form. A hop moves an O or H by over 1.5 Å to another site, or changes what an H is bonded to. It keeps any trapped electrons at every minimum and saddle on its way, and in r²SCAN has a barrier back of at least 0.15 eV. Its barrier is r²SCAN's highest saddle over the start, with no zero-point energy or correction for images. Where it has several, those within 0.1 eV of that one were tested too, and some lower ones, as where its prefactor is large. Its rate adds the waiting time over any of them that lengthens the wait by a quarter or more in some method. An untested one may still be the slowest. A rate is along that one way, and counts no time in any minimum but the start. A hop's end may fall further. A single hop may be undone, so these aren't the activation energies of diffusion. Climbing-image nudged elastic bands (NEBs) ran towards the likeliest neighbouring minima. A saddle was sought at each hump, and any that converged was relaxed down both sides, until saddles, or NEBs with no hump, joined the two ends, or a few rounds had run. The lowest hops found are given, with each sort of end in turn. Rates are from harmonic transition-state theory with quantum modes and no thermal expansion, times Skodje and Truhlar's tunnelling factor for a parabolic barrier. A prefactor is one saddle's rate divided by exp(−barrier/kT), so it includes the zero-point energy, which the barrier leaves out. Every method's rate has r²SCAN's prefactor, in which any other mode within 15 cm⁻¹ of zero counts as 15. The modes are the whole cell's, at the lower cutoff. Structures and charges are r²SCAN's. In, Ga and Zn count as bonded to O within 2.65, 2.35 and 2.5 Å, and to H within 2.45, 2.2 and 2.25. A bond to O is broken or made if it passes that by 0.15 Å on both sides. Coordinates are in Å from the O, the vacant site, the H or the middle of two H.", "film's_making": "The film is modelled by 7 cubic, periodic and stoichiometric cells of 177 atoms, with no surface and no hydrogen of their own. A learned potential cooled each from a melt, at 30 K/ps from 1,900 to 700 K, at no pressure. Most compositions were cooled more slowly, but those like this one then tend to crystallise. 1 more of this film's cells was dropped for beginning to crystallise. r²SCAN relaxed the cells to zero pressure, though a cube keeps a shear stress of about 1 GPa, and aged them: it put a vacancy (neutral, and +2) or a proton at each O, or a hydride beside each metal atom, relaxed, undid that and relaxed again, and kept any form that was over 0.04 eV lower with no O–O or metal–metal bond. A wider search can still find lower ones. A sputtered or ALD film isn't made so, and its structure may differ.", "known_errors": "At 34 sites r²SCAN's search was repeated with twice the effort and another seed. Of their 50 lowest barriers, 37 stayed within 0.05 eV. The rest moved by a median of 24%, and three several-fold, mostly as the defect began in another form. At the full cutoff and with opposite finite differences, 12 hops' r²SCAN prefactors moved by 0.08 of a decade (root mean square; 20%), but the harmonic approximation itself wasn't tested. Converged again in cells eight times as large, in r²SCAN at the lower cutoff, 61 barriers moved by 0.10 eV (root mean square; 12% of their mean), and most where the defect rearranges the film widely. Nine more had saddles whose filled level lay over r²SCAN's conduction edge or within 0.3 eV of it, and at least four of those ionised. Even with their electrons kept at the defect, the nine fell by 25% on average (17% in HSE06 at those structures), and two by over 75%. At the same structures, 31 r²SCAN barriers differed in VASP by 0.05 eV (root mean square; 6%). Against the RPA at the same structures, 36 barriers of defects with H were on average 12% lower in r²SCAN, and 7 to 8% in HSE06 and DD-PBE0, while HISS's scattered by 12%. For 24 of bare vacancies, the root mean square difference was 5% in HSE06 and DD-PBE0, 10% in r²SCAN and 14% in HISS.", "lab_check": "We found no measured barrier or rate that is known to be this defect's, so these values are unchecked. Models of films' anneals and transistors' drift that were built on like calculations have missed their tests against measurements.", "cell": {"atoms": "In60 Ga6 Zn6 O105", "side_Å": 13.35, "film's_density_g/cm³": 6.57}, "site": "cell 5, site 95 (In3Ga), an O that was chosen at random, apart from its cell's others", "charges": [{"charge": "+1", "start": {"vacant_O_site_in_the_perfect_film": {"its_metals_(and_how_many_O_each_has)": "Ga at 1.86 Å (4 O), In at 2.20 Å (6 O), In at 2.28 Å (5 O), In at 2.61 Å (6 O)", "Bader_charge_e": -1.31, "electron's_potential_energy_over_the_mean_at_O_eV": -0.4}, "hydrogen_is": "H on metal", "hydrogen": [{"nearest_O_Å": 2.825, "its_metals": "Ga at 1.64 Å (3 O), In at 2.30 Å (5 O)", "Bader_charge_e": -0.48}]}, "search": "36 relaxations at neighbouring places, 21 NEBs and 24 saddles", "ionising": "It can give electrons to the conduction band, as it becomes a hydroxyl. In r²SCAN the lowest such way found has its top 1.60 eV over the start. That is only an upper bound, and has no rate, since the band lies well over its true edge at this k-point.", "hops": [{"hop": "from H on metal to a hydroxyl", "saddles_on_the_way": 1, "H_moves_Å": [2.49], "film's_change": {"furthest_move": "O by 0.26 Å"}, "saddle": {"its_unstable_mode_moves_most": "H", "hydrogen": [{"nearest_O_Å": 1.447, "next_O_Å": 2.43, "between_those_O_Å": 2.76, "nearest_O's_metals": "In at 2.12 Å (4 O), In at 2.20 Å (5 O), In at 2.20 Å (6 O)", "its_metals": "Ga at 1.86 Å (3 O), In at 2.31 Å (5 O), In at 2.36 Å (4 O)", "Bader_charge_e": -0.08}], "atoms_within_3.5_Å_of_the_moving_H_xyz": "H 0.00 0.00 0.00; O -0.94 0.99 0.49; Ga 1.71 0.04 -0.74; In -0.89 -2.04 -0.60; In 0.22 0.71 2.24; O 1.43 1.87 -0.61; O -2.21 -0.79 -1.47; O -2.12 -1.53 1.22; In -0.38 2.89 -0.47; In -2.99 0.25 0.18; O 1.81 -0.30 -2.52; O 2.27 0.59 2.54", "imaginary_wavenumber_cm⁻¹": 1329}, "end": {"hydrogen_is": "a hydroxyl", "hydrogen": [{"nearest_O_Å": 0.986, "next_O_Å": 1.91, "between_those_O_Å": 2.7, "nearest_O's_metals": "In at 2.19 Å (5 O), In at 2.22 Å (6 O), In at 2.27 Å (4 O)", "Bader_charge_e": 0.58}], "trapped_electrons": {"of_the_highest_filled_level": "Ga with 3 O has 23% (and gains 0.76 e), In with 4 O has 8% (and gains 0.25 e), In with 5 O has 7% (and gains 0.23 e)", "closest_of_those_metals": "Ga–In at 2.99 Å, against 3.11 in the perfect film"}}, "end_over_the_start_eV": {"r²SCAN": 0.2, "HSE06": 0.16, "DD-PBE0": 0.17, "HISS": 0.38, "HSE06, relaxed": 0.17}, "barrier_eV": {"r²SCAN": 1.28, "HSE06": 1.33, "DD-PBE0": 1.34, "HISS": 1.58, "HSE06, relaxed": 1.33}, "barrier's_range_across_methods": {"eV": 0.3, "percent_of_their_mean": 22}, "zero-point_change_eV": -0.06, "rates": {"100 °C": {"prefactor_THz": 160.0, "log10_of_the_rate_per_second": {"r²SCAN": -3.1, "HSE06": -3.8, "DD-PBE0": -3.9, "HISS": -7.2, "HSE06, relaxed": -3.7}, "range_in_decades": 4.1, "H's_rate_over_D's": 4.2}, "250 °C": {"prefactor_THz": 48.0, "log10_of_the_rate_per_second": {"r²SCAN": 1.4, "HSE06": 0.8, "DD-PBE0": 0.7, "HISS": -1.6, "HSE06, relaxed": 0.9}, "range_in_decades": 2.9, "H's_rate_over_D's": 2.2}, "400 °C": {"prefactor_THz": 32.0, "log10_of_the_rate_per_second": {"r²SCAN": 3.9, "HSE06": 3.5, "DD-PBE0": 3.4, "HISS": 1.7, "HSE06, relaxed": 3.6}, "range_in_decades": 2.3, "H's_rate_over_D's": 1.8}}}, {"hop": "from H on metal to a hydroxyl", "saddles_on_the_way": 1, "H_moves_Å": [2.37], "film's_change": {"furthest_move": "In by 0.37 Å"}, "saddle": {"its_unstable_mode_moves_most": "H", "hydrogen": [{"nearest_O_Å": 1.404, "next_O_Å": 2.52, "between_those_O_Å": 2.86, "nearest_O's_metals": "In at 2.12 Å (5 O), In at 2.14 Å (5 O), In at 2.21 Å (5 O)", "its_metals": "Ga at 1.76 Å (3 O)", "Bader_charge_e": 0.0}], "atoms_within_3.5_Å_of_the_moving_H_xyz": "H 0.00 0.00 0.00; O 1.04 -0.95 0.01; Ga -0.15 1.72 -0.36; In -0.14 -2.01 1.42; O 1.74 1.82 0.05; O -0.21 1.53 -2.18; O -1.73 -2.10 0.11; In 2.34 0.19 1.38; In -2.83 -0.32 -0.22; O 1.16 -0.77 2.82; In 2.39 -1.70 -1.46; In -0.55 -0.23 -3.25", "imaginary_wavenumber_cm⁻¹": 1292}, "end": {"hydrogen_is": "a hydroxyl", "hydrogen": [{"nearest_O_Å": 0.971, "next_O_Å": 2.51, "between_those_O_Å": 2.89, "nearest_O's_metals": "In at 2.15 Å (5 O), In at 2.21 Å (5 O), In at 2.30 Å (5 O)", "Bader_charge_e": 0.56}], "trapped_electrons": {"of_the_highest_filled_level": "Ga with 3 O has 21% (and gains 0.80 e), In with 5 O has 11% (and gains 0.35 e)", "closest_of_those_metals": "Ga–In at 2.94 Å, against 3.37 in the perfect film"}}, "end_over_the_start_eV": {"r²SCAN": 0.45, "HSE06": 0.45, "DD-PBE0": 0.45, "HISS": 0.68, "HSE06, relaxed": 0.46}, "barrier_eV": {"r²SCAN": 1.36, "HSE06": 1.47, "DD-PBE0": 1.48, "HISS": 1.76, "HSE06, relaxed": 1.47}, "barrier's_range_across_methods": {"eV": 0.4, "percent_of_their_mean": 26}, "zero-point_change_eV": -0.07, "rates": {"100 °C": {"prefactor_THz": 300.0, "log10_of_the_rate_per_second": {"r²SCAN": -3.9, "HSE06": -5.3, "DD-PBE0": -5.5, "HISS": -9.3, "HSE06, relaxed": -5.4}, "range_in_decades": 5.4, "H's_rate_over_D's": 3.6}, "250 °C": {"prefactor_THz": 97.0, "log10_of_the_rate_per_second": {"r²SCAN": 0.9, "HSE06": -0.1, "DD-PBE0": -0.3, "HISS": -3.0, "HSE06, relaxed": -0.2}, "range_in_decades": 3.8, "H's_rate_over_D's": 2.1}, "400 °C": {"prefactor_THz": 65.0, "log10_of_the_rate_per_second": {"r²SCAN": 3.6, "HSE06": 2.8, "DD-PBE0": 2.7, "HISS": 0.6, "HSE06, relaxed": 2.8}, "range_in_decades": 3.0, "H's_rate_over_D's": 1.7}}}, {"hop": "H moves among the metals", "saddles_on_the_way": 2, "H_moves_Å": [3.58], "film's_change": {"furthest_move": "O by 0.91 Å", "move_over_0.5_Å": "4 O, 1 In, 1 Ga and 1 Zn", "bonds_broken": "4 In–O", "bonds_made": "4 In–O, 1 Ga–O and 1 Zn–O"}, "saddle": {"its_unstable_mode_moves_most": "H", "hydrogen": [{"nearest_O_Å": 2.389, "its_metals": "In at 1.79 Å (5 O)", "Bader_charge_e": -0.39}], "atoms_within_3.5_Å_of_the_moving_H_xyz": "H 0.00 0.00 0.00; In -0.29 0.51 -1.69; O 1.72 -0.67 1.52; O -1.50 -1.38 1.42; O -2.32 -0.13 -1.22; O -0.56 2.46 -0.77; O 1.90 -0.02 -1.92; In -2.70 0.29 0.97; In 0.13 -1.17 2.69; In 2.74 -1.07 -0.20; In -1.83 -2.24 -0.65; O -0.05 -2.51 -1.62; Ga 0.41 3.01 0.64; O 1.95 2.34 1.42", "imaginary_wavenumber_cm⁻¹": 67}, "end": {"hydrogen_is": "H on metal", "hydrogen": [{"nearest_O_Å": 2.452, "its_metals": "In at 1.85 Å (5 O), In at 2.06 Å (5 O)", "Bader_charge_e": -0.43}]}, "end_over_the_start_eV": {"r²SCAN": 1.95, "HSE06": 1.77, "DD-PBE0": 1.78, "HISS": 1.72, "HSE06, relaxed": 1.8}, "barrier_eV": {"r²SCAN": 2.11, "HSE06": 1.97, "DD-PBE0": 1.98, "HISS": 1.93, "HSE06, relaxed": 2.01}, "barrier's_range_across_methods": {"eV": 0.19, "percent_of_their_mean": 9}, "zero-point_change_eV": 0.02, "rates": {"100 °C": {"prefactor_THz": 1.7, "log10_of_the_rate_per_second": {"r²SCAN": -16.3, "HSE06": -14.4, "DD-PBE0": -14.6, "HISS": -13.8, "HSE06, relaxed": -14.9}, "range_in_decades": 2.5, "H's_rate_over_D's": 1.1}, "250 °C": {"prefactor_THz": 1.9, "log10_of_the_rate_per_second": {"r²SCAN": -8.1, "HSE06": -6.7, "DD-PBE0": -6.8, "HISS": -6.3, "HSE06, relaxed": -7.1}, "range_in_decades": 1.8, "H's_rate_over_D's": 1.1}, "400 °C": {"prefactor_THz": 2.0, "log10_of_the_rate_per_second": {"r²SCAN": -3.5, "HSE06": -2.5, "DD-PBE0": -2.5, "HISS": -2.1, "HSE06, relaxed": -2.7}, "range_in_decades": 1.4, "H's_rate_over_D's": 1.1}}}]}], "note_on_the_runs": "A run of rough relaxations has up to four, with the time of all and the steps of the longest.", "run_times": ["rough r²SCAN relaxations of a search, in our DFT code, 9 runs (177 atoms): 317 to 533 s each on 8 vCPUs (AMD EPYC, Intel Xeon).", "rough r²SCAN bands, with their saddles and descents, in our DFT code, 21 runs (177 atoms): 149 to 1,444 s each on 8 vCPUs (AMD EPYC, Intel Xeon).", "r²SCAN saddle search and single point, in our DFT code, 4 runs (177 atoms): 258 to 580 s each on 8 vCPUs (AMD EPYC).", "single points in HSE06, DD-PBE0, HISS, with the search for lower states, in our DFT code, 6 runs (177 atoms): 40 to 53 s each on one H200.", "HSE06 saddle search and single point, in our DFT code, 3 runs (177 atoms): 35 to 48 s each on one H200.", "r²SCAN relaxation and single point, in our DFT code, 3 runs (177 atoms): 207 to 282 s each on 8 vCPUs (AMD EPYC).", "HSE06 relaxation and single point, in our DFT code, 3 runs (177 atoms): 22 to 24 s each on one H200.", "the whole cell's rough r²SCAN force constants, by finite differences, in our DFT code, 4 runs (177 atoms): 195 to 203 s each on one H200."]}